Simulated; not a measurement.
{"formula": "Ag2ZnSiTe4", "space_group": "I-42m", "property": "effective masses", "method": {"name": "r²SCAN+rVV10 without spin–orbit coupling or phonons, as the bare bands' conductivity masses, averaged over each edge's carriers at 300 K", "program": "The DFT code and BoltzTraP2 26.3.1", "known_error": "In our tests against HSE06 with spin–orbit coupling, r²SCAN's mean masses were 8% off for the electrons of 12 semiconductors and 13% off for the holes of nine, which were mostly too light."}, "notes": ["A carrier's mass is the harmonic mean over directions.", "The distance to the next band is the least at one k-point, among the states within 0.1 eV of the edge.", "Spin–orbit coupling on its heavy atoms can change the masses markedly.", "Spin–orbit coupling splits a degenerate valence top, and can make the holes' density-of-states mass lighter.", "The remaining notes are on the crystal's structure and ground state.", "The ground state's two gaps alone don't show whether spin–orbit coupling has inverted the bands.", "r²SCAN+rVV10 puts Cu's and Ag's filled d levels too high, so such a compound's gap is typically 0.6 to 1.1 eV too narrow, and can close.", "With spin–orbit coupling a gap in r²SCAN+rVV10 is usually too narrow, unless the bands are inverted, so it needn't be nearer the real one than the gap without."], "structure": {"cell": {"a": 6.047, "c": 12.875}, "sites": [["Ag", "4d", 0, 0.5, 0.25], ["Zn", "2a", 0, 0, 0], ["Si", "2b", 0, 0, 0.5], ["Te", "8i", 0.2402, 0.2402, 0.3837]], "relaxed_in": "r²SCAN+rVV10", "starting_structure": "a guess, made by putting other elements into a structure that a learned potential had relaxed, and scaling its cell"}, "values": {"electron_mass_mₑ": 0.12, "electron_masses_by_direction_mₑ": {"in the ab plane": 0.1, "along c": 0.16}, "electron_density_of_states_mass_mₑ": 0.11, "effective_density_of_conduction_states_at_300_K_per_cm3": 8.9e+17, "conduction_bottom_at": "Γ", "distance_to_the_next_conduction_band_eV": 1.11, "hole_mass_mₑ": 0.48, "hole_masses_by_direction_mₑ": {"in the ab plane": 0.48, "along c": 0.48}, "hole_density_of_states_mass_mₑ": 1.1, "effective_density_of_valence_states_at_300_K_per_cm3": 3.1e+19, "valence_top_at": "Γ", "distance_to_the_next_valence_band_eV": 0.0}, "ground_state": {"method": "r²SCAN+rVV10", "program": "dft", "energy_above_hull_meV_per_atom": 33, "magnetic_order": "none"}, "notes_on_the_results": {"notes": ["Two bands meet at the valence top."]}, "run_times": {"this_property": ["r²SCAN+rVV10 single point with band energies (8 atoms, 5×5×5 k-mesh, bands at 30 k-points): 25 s on 4 vCPUs (Intel Xeon).", "r²SCAN+rVV10 single point with band energies, 5 runs (8 atoms, 5×5×5 k-mesh): from 12 s (bands at 139 k-points) to 19 s (bands at 320 k-points) on 16 vCPUs (AMD EPYC), summing to 78 s.", "BoltzTraP2, band interpolation and Boltzmann transport (8 atoms, 3 bands, 643 irreducible k-points): 18 s on 4 vCPUs (AMD EPYC).", "Together these used 24 vCPU-minutes."]}}